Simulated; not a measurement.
{"formula": "K2IrTe3O12", "space_group": "C2/m", "property": "magnetic ground state among collinear orders", "method": {"name": "r²SCAN", "program": "The DFT code, and the DFT code for spin–orbit coupling, in r²SCAN's locally collinear form", "known_error": "On insulators without a U in our tests, it told rightly whether a magnet has a net moment or is an antiferromagnet in 124 of 135, missed measured ordered moments by 0.4 μB on average, and gave an order to 9 of 22 that really have none. Its competing phases and elements may have used any of our builds. Put on one zero, their energies agreed within 0.13 meV per atom in nine of ten, but about one magnetic run in fifty ended in another state."}, "notes": ["The moments are spins alone, and a site's is that within a sphere whose radius is about 0.4 of its atom's shortest bond. That holds only a third to three quarters of a 4d or 5d ion's spin.", "A label such as O4 counts that element's sites, in the structure's order.", "The values with spin–orbit coupling rest on a further run, with no atom moved and the spins started along c. All the others leave it out.", "The magnetic orders were compared without spin–orbit coupling, which is strong on Ir, and can change which is lowest."], "caution": "Some of these results are doubtful; see the notes after them.", "values": {"magnetic_order": "antiferromagnetic", "kind_of_order_is_decided_in_this_method": true, "net_moment_μB_per_formula_unit": 0.0, "site_moments_μB": {"Ir": [0.45, -0.45], "O4": [0.06, -0.06]}, "with_spin_orbit": {"sizes_of_spin_moments_μB": {"Ir": 0.36}}, "without_it_on_the_same_k_points": {"sizes_of_spin_moments_μB": {"Ir": 0.46}}, "list_of_orders": [{"order": "the ground state's order (spins opposed in all of the Ir–Ir pairs at 7.04 Å and none at 7.06 Å)", "energy_meV_per_magnetic_atom": -9.4}, {"order": "spins opposed in all of the Ir–Ir pairs at 7.04 Å and all at 7.06 Å", "energy_meV_per_magnetic_atom": -9.2}, {"order": "spins opposed in half of the Ir–Ir pairs at 7.04 Å and none at 7.06 Å", "energy_meV_per_magnetic_atom": -5.0}, {"order": "spins opposed in none of the Ir–Ir pairs at 7.04 Å and all at 7.06 Å", "energy_meV_per_magnetic_atom": 0.0}, {"order": "parallel spins", "energy_meV_per_magnetic_atom": 0}]}, "structure": {"cell": {"a": 12.1, "b": 7.203, "c": 7.063, "beta": 123.39}, "sites": [["K", "4i", 0.364, 0, 0.6117], ["Ir", "2a", 0, 0, 0], ["Te", "2c", 0, 0, 0.5], ["Te", "4e", 0.25, 0.25, 0], ["O", "4i", 0.0813, 0, 0.3381], ["O", "4i", 0.3229, 0, 0.0631], ["O", "8j", 0.1213, 0.1992, 0.6825], ["O", "8j", 0.1328, 0.1969, 0.0937]], "relaxed_in": "r²SCAN", "starting_structure": "a guess, made by putting other elements into another crystal's structure, and relaxing or resizing it with learned potentials"}, "ground_state": {"method": "r²SCAN", "program": "The DFT code, and the DFT code for spin–orbit coupling, in r²SCAN's locally collinear form", "energy_above_hull_meV_per_atom": 0}, "notes_on_the_results": {"notes": ["By their coarse meshes of k-points, the list's energies can be several meV off.", "The crystal's relaxation began in space group R-3m with 18 atoms in the primitive cell, and didn't keep that symmetry.", "Spins are opposed in all of the Ir–Ir pairs at 7.04 Å and in none at 7.06 Å. The spins form alternating (100) layers, 5.1 Å apart. With its spins parallel, the net moment is 1.00 μB per formula unit, which counts the spin outside the spheres too.", "This is the lowest state found from 13 collinear starts. The list's distances and energies, per Ir, are from rougher runs with fewer k-points, on one structure close to the final one. With the two compared states relaxed and with the full k-points, this state lies 9.3 meV per Ir below parallel spins. In the list, the state at 0 is a metal.", "The starting structure's symmetry leaves electrons in a partly filled degenerate level, so strains that split it were tried too, and led to this state. Parallel spins weren't found with the same distortion, so the small difference between the two may hold more than a coupling of the spins.", "Without a U, the gap in r²SCAN of a compound with moments on an open d shell can be several times too narrow.", "The two runs' gaps are 0.57 eV with the coupling and 0.48 eV without it. The gap with the coupling is given as it stands, so its difference from the ground state's own gap includes the change of PAW data. The spins' common axis was held where it started, and another may be lower in energy.", "With spin–orbit coupling, Ir's spin density can point many ways within each atom, and r²SCAN has no unique form for that. The run with it takes the locally collinear form, which follows the spin's direction at each point. The gap and Ir's spin can depend strongly on that choice, and on the code. The projected form, which is the DFT code's default and takes only the spin along one axis, tends to give narrower gaps, and the multicollinear form wider ones. None is known to be the most accurate.", "The integral of the spin density's size, whatever its direction, is 1.06 μB per formula unit with the coupling and 1.05 without it."]}}